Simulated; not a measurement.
{"formula": "Ba2GeS3F2", "space_group": "Pnma", "property": "orbital make-up of the electronic states", "method": {"name": "r²SCAN, with Löwdin's projections of the states", "program": "our DFT code", "known_error": "In our tests on 61 crystals, our DFT code and VASP agreed within 0.05 eV on a centre and 1 point on a share nine times in ten, but another choice of orbitals often changes a share by 10 to 60% of itself, and typically moves a centre by 0.1 eV, or by 0.3 for an early metal's d and 0.7 for a metal's p."}, "notes": ["Our DFT code projects the states on free atoms' orbitals, made orthogonal by Löwdin's method, and our own script averages over energy, so counts and shares are approximate.", "A shell's centre is the mean energy of the middle 80% of its filled states, over all its element's atoms, and its marks are the means around their 10% and 90% points. Its count includes its share of the bonds, so a formally empty shell has one too.", "Energies are from the valence-band top, and states are counted down to −12 eV, or −17 for Ba 5p and Ge 4s. A shell may have gaps between its marks, so its centre is a mean and needn't be a level. Weight in a distant band can pull a mark far out, and the centre too.", "The shares of the highest filled and the lowest empty state are means over any states that are degenerate with them. Those within 0.3 eV can differ, since a flatter band nearby can outweigh that state.", "The rest of the states lies in shells that aren't named, such as most elements' outer s, or in no orbital, as between the atoms. Most metals' empty p shells aren't projected on, so their neighbours' counts and shares take in part of that weight.", "The empty d shell of Ba is projected on for the shares, and not for the counts.", "The d shell of Ba is wide enough to take in part of the neighbours' states, so its weight in the filled states can be too high.", "These states are calculated without spin–orbit coupling, which would split Ba 5p.", "The remaining notes are on the crystal's structure and ground state.", "The gap in r²SCAN is typically 20 to 30% too narrow, by our tests."], "caution": "Some of these results are doubtful; see the notes after them.", "structure": {"cell": {"a": 6.12, "b": 18.855, "c": 6.389}, "sites": [["Ba", "8d", 0.2467, 0.0786, 0.0035], ["Ge", "4c", 0.3378, 0.25, 0.4035], ["S", "4c", 0.2163, 0.25, 0.0664], ["S", "8d", 0.2451, 0.1458, 0.5197], ["F", "8d", 0.0011, 0.0014, 0.7472]], "relaxed_in": "r²SCAN", "starting_structure": "a guess, made by putting other elements into another crystal's structure, and relaxing or resizing it with learned potentials"}, "values": {"filled_shells": {"Ba 5p": {"electrons_per_atom": 6.0, "centre_eV": -11.04, "lower_mark_eV": -11.6, "upper_mark_eV": -10.1}, "Ge 4s": {"electrons_per_atom": 1.2, "centre_eV": -9.46, "lower_mark_eV": -13.8, "upper_mark_eV": -5.9}, "Ge 4p": {"electrons_per_atom": 1.9, "centre_eV": -4.75, "lower_mark_eV": -11.7, "upper_mark_eV": -2.2}, "S 3p": {"electrons_per_atom": 4.8, "centre_eV": -1.42, "lower_mark_eV": -4.4, "upper_mark_eV": -0.2}, "F 2p": {"electrons_per_atom": 5.8, "centre_eV": -3.58, "lower_mark_eV": -4.0, "upper_mark_eV": -3.2}}, "shares_within_0.3_eV_of_the_valence_band_top_percent": {"S 3p": 91, "Ba 5d": 6, "F 2p": 1, "the rest": 2}, "shares_within_0.3_eV_of_the_conduction_band_bottom_percent": {"S 3p": 41, "Ge 4s": 30, "Ba 5d": 9, "Ge 4p": 7, "F 2p": 1, "the rest": 12}, "shares_of_the_highest_filled_state_percent": {"S 3p": 94, "Ba 5d": 2, "F 2p": 1, "the rest": 2}, "shares_of_the_lowest_empty_state_percent": {"S 3p": 39, "Ge 4s": 29, "Ge 4p": 10, "Ba 5d": 9, "F 2p": 1, "the rest": 12}}, "ground_state": {"method": "r²SCAN", "program": "our DFT code", "energy_above_hull_meV_per_atom": 0, "magnetic_order": "none"}, "notes_on_the_results": {"notes": ["What a shell has below the lowest energy that is counted, as in the 2s bands of N, O and F, is left out, so its count can be short. That limit may run through a band here, so the marks and centres of Ge 4p may depend on it.", "The highest energy at which Ba 5p holds most of the states is −10.54 eV, and the next band begins 3.10 eV above that."]}, "run_times": {"this_property": ["Our DFT code, r²SCAN single point with density of states, 2 runs (32 atoms, 48 k-points, 243-point k-mesh for the density of states): 75 to 79 s each on 16 vCPUs (AMD EPYC).", "Of these, the runs added for the analysis of the shells (methods run: r²SCAN) used 20 vCPU-minutes.", "Of these, the runs added for the analysis of the band edges (methods run: r²SCAN) used 21 vCPU-minutes.", "A calculation may also rest on runs that weren't added for it."]}}